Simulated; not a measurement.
{"formula": "BaRhAl", "space_group": "Pnma", "property": "plasma frequency and Fermi velocity", "method": {"name": "r²SCAN", "program": "The DFT code and BoltzTraP2 26.3.1", "known_error": "In our tests on 28 metals, its plasma frequencies missed the measured ones by 13% in the median and were mostly too high, most of all in the magnets Fe and FeSn, at 1.7 and 2.6 times the measured."}, "notes": ["BoltzTraP2 interpolated the bands from 308 irreducible k-points. The sums over the Fermi surface are at 300 K, without spin–orbit coupling. The plasma frequency is Drude's, unscreened. All electrons are taken to have one mean free path λ, which isn't calculated. Correlations that make electrons heavier are left out."], "caution": "The crystal's structure or ground state is in some doubt; see the notes after the results.", "values": {"plasma_frequency_eV": 3.37, "rms_fermi_velocity_1e5_m_per_s": 4.14, "resistivity_times_mean_free_path_1e-16_ohm_m2": 20.2, "lowest_plasma_frequency_eV": 3.19, "highest_plasma_frequency_eV": 3.65, "resistivity_times_mean_free_path_along_best_axis_1e-16_ohm_m2": 16.9, "resistivity_times_mean_free_path_along_worst_axis_1e-16_ohm_m2": 23.3}, "structure": {"cell": {"a": 7.636, "b": 4.174, "c": 9.713}, "sites": [["Ba", "4c", 0.0322, 0.25, 0.1824], ["Rh", "4c", 0.3007, 0.25, 0.9168], ["Al", "4c", 0.1151, 0.25, 0.5322]], "relaxed_in": "r²SCAN", "starting_structure": "a guess, made by putting other elements into a known structure and scaling its cell"}, "ground_state": {"method": "r²SCAN", "program": "dft", "energy_above_hull_meV_per_atom": 267, "magnetic_order": "none"}, "notes_on_the_results": {"notes": ["The plasma frequency is 3.65 eV along b, 3.24 along a and 3.19 along c, with a root mean square of 3.37. On their own k-mesh, these sums have 0.65 states per eV and atom at the Fermi level.", "The resistivity times λ is 16.9 × 10⁻¹⁶ Ω m² along b, 21.5 along a and 23.3 along c, with a harmonic mean of 20.2.", "The remaining notes are on the crystal's structure and ground state.", "The crystal's relaxation moved far from the starting structure."]}, "run_times": {"this_property": ["r²SCAN single point with band energies, 5 runs (12 atoms, 144 k-points): from 10 s (bands at 54 k-points) to 24 s (bands at 320 k-points) on 16 vCPUs (AMD EPYC), summing to 85 s.", "BoltzTraP2, band interpolation and Boltzmann transport, 3 runs (12 atoms, 7 bands): from 3 s (54 irreducible k-points) to 4 s (308 irreducible k-points) on 4 vCPUs (AMD EPYC), summing to 11 s.", "Together these used 23 vCPU-minutes."]}}